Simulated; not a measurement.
{"material": "Fd-3m La₂Hf₂O₇(110) on F-43m YNiBi(110)", "family": "junctions of semiconductors and insulators", "design": {"substrate": "YNiBi", "film": "La2Hf2O7", "fit": 1}, "method": "One abrupt interface between two stoichiometric slabs in vacuum, at 0 K, with the film strained to the substrate. Indices are on the axes of each space group's standard setting. Each crystal was relaxed beforehand in r²SCAN+rVV10 in VASP. The learned potential PET-MAD ranked its faces and endings, and with D3 chose the arrangement, and but for magnetic metals and some other magnets set the film's thinning and inner displacements and each slab's far face, which DFT holds as they are. r²SCAN+rVV10 in our DFT code (PAW, 480 eV, dipole correction) relaxed up to 6 Å on each side of the interface, and the same atoms of each slab alone, for up to three pairs of endings. The values are those of the pair with the highest work of separation less the cost of its two cuts, which is the potential's less what the bare slabs gain in DFT. Band edges are those of the unstrained bulk crystals in HSE06, plus any spin–orbit shift from r²SCAN in VASP, lined up by the atoms' potentials in each slab's middle, and followed to the interface along any field there.", "check_against_measurements": {"summary": "The valence offsets were compared with published measurements on 103 pairs, whatever face was measured, and the conduction offsets on 40, many of them derived from measured gaps. They were 0.91 and 0.93 eV off (root mean square). Half of the valence offsets were within 0.38 eV, but 19 missed by over 1 eV, and the worst by 3.9 eV. Sorted afterwards, those with a face that is said to be made neutral by a partly filled plane, or with a warning of a field, did no better than predicting no change, and those with a gap of over 6 eV were about 1.2 eV off. The work and the dipole are unchecked. About a fifth of the library was added after this comparison: most of its magnets, ordered alloys and semimetals, every crystal of over 24 atoms, and those with Pr, Nd or a noble gas.", "properties": {"valence offset": {"bar": "missed, with a mean error in a change of 0.92 eV, against a bar of 0.35 and 1.76 for predicting no change", "least_change_taken_as_resolved": "0.95 eV"}, "conduction offset": {"bar": "missed, with a mean error in a change of 0.70 eV, against a bar of 0.35 and 1.42 for predicting no change", "least_change_taken_as_resolved": "0.95 eV"}}}, "known_limit": "Our DFT code often warns that a k-mesh, which is shifted off Γ, lacks the crystal's symmetry. For 107 bulk crystals with that warning, the HSE06 gaps were within 0.1 eV of VASP's. Its effect on the slabs is untested.", "warnings": ["Spin–orbit coupling may close or invert YNiBi's gap, which these edges don't allow for, so they may be out by a few tenths of an eV.", "Nothing tests how far the two crystals would react in time, or whether this interface could be grown. Other faces, endings or oxygen contents can give very different values."], "caution": "Some of these results are doubtful; see the notes after them.", "substrate": {"formula": "YNiBi", "space_group": "F-43m", "lattice_lengths_A": [6.427, 6.427, 6.427], "face": "(110)", "cells_in_the_ending": 1, "outer_planes_before_relaxing": "YNiBi, YNiBi at 2.3 Å", "on_the_relaxed_bare_face": "each element's outermost atom lies at a depth of 0.0 Å for Bi, 0.2 Å for Y and 0.4 Å for Ni", "hse06_gap_eV": 0.22, "r2scan_rvv10_gap_without_spin_orbit_coupling_eV": 0.3, "spin_orbit_coupling_included": true, "bare_ionisation_energy_eV": 3.66, "bare_electron_affinity_eV": 3.45}, "film": {"formula": "La2Hf2O7", "space_group": "Fd-3m", "lattice_lengths_A": [10.736, 10.736, 10.736], "face": "(110)", "cells_in_the_ending": 1, "outer_planes_before_relaxing": "O₂, LaHf at 0.3 Å, O₂ at 0.7 Å, La₂Hf₂O₆ at 2.2 Å (the cut goes through a plane of O₄, and leaves it partly filled, with O₂)", "on_the_relaxed_bare_face": "each element's outermost atom lies at a depth of 0.0 Å for O, 0.2 Å for La and 0.3 Å for Hf", "note": "The lattice lengths are the unstrained crystal's, and the bare levels the strained film's.", "hse06_gap_eV": 5.9, "r2scan_rvv10_gap_without_spin_orbit_coupling_eV": 4.76, "spin_orbit_coupling_included": true, "bare_ionisation_energy_eV": 6.78, "bare_electron_affinity_eV": 0.87}, "fit": "1 cell of La₂Hf₂O₇(110) on 3 of YNiBi(110), with [1-10] along [1-1-2], in 87.6 Å² and 200 atoms; the film is strained by +3.7% and +3.7% in the plane and −2.3% along its normal", "values": {"valence_offset_eV": -4.81, "conduction_offset_eV": 0.87, "work_of_separation_J_per_m2": 0.93, "shortest_distance_across_A": 1.99, "interface_dipole_eV": -1.7, "alignment": "straddling (type I), with the lower conduction edge in YNiBi and the higher valence edge in YNiBi"}, "standard_errors": {}, "definitions": {"valence_offset_eV": "The film's valence edge less the substrate's.", "conduction_offset_eV": "The film's conduction edge less the substrate's.", "work_of_separation_J_per_m2": "The energy to part the interface into two relaxed slabs, with the film still strained.", "shortest_distance_across_A": "The shortest distance between an atom of the substrate and one of the film.", "interface_dipole_eV": "How far joining raises the film's levels against the substrate's, from where a common vacuum level puts them."}, "search": ["the learned potential PET-MAD, with D3's dispersion, relaxed 32 placings, and has a work of separation of 1.01 J/m² for this one", "YNiBi ends, before relaxing and in one cell of its face, in YNiBi, YNiBi at 2.3 Å", "La₂Hf₂O₇ ends, before relaxing and in one cell of its face, in O₂, LaHf at 0.3 Å, O₂ at 0.7 Å, La₂Hf₂O₆ at 2.2 Å (the cut goes through a plane of O₄, and leaves it partly filled, with O₂)"], "other_endings": [], "bonding": "shortest distance across 1.99 Å (O–Ni, the film's atom first); contacts within 1.17 times their covalent radii and 0.7 Å of both atoms' shortest: O–Ni 1.1 per nm² at 1.99 Å, O–Y 4.6 per nm² at 2.24–2.63 Å, La–Bi 1.1 per nm² at 3.02 Å, La–Ni 1.1 per nm² at 3.64 Å", "structure": {"cell_A": [[4.545, 6.427, 0.0], [-9.09, 6.427, 0.0], [0.0, 0.0, 56.0]], "symbols": "Y Ni Bi Y Ni Bi Y Ni Bi Y Ni Bi Y Ni Bi Y Ni Bi Y Ni Bi Y Ni Bi Y Ni Bi Y Ni Bi Y Ni Bi Y Ni Bi Y Ni Bi Y Ni Bi Y Ni Bi Y Ni Bi Y Ni Bi Y Ni Bi Y Ni Bi Y Ni Bi Y Ni Bi Y Ni Bi Y Ni Bi Y Ni Bi Y Ni Bi Y Ni Bi Y Ni Bi Y Ni Bi Y Ni Bi Y Ni Bi O O La Hf O O La La Hf Hf O O O O O O O O O O La La Hf Hf O O O O La La Hf Hf O O O O O O O O O O La La Hf Hf O O O O La La Hf Hf O O O O O O O O O O La La Hf Hf O O O O La La Hf Hf O O O O O O O O O O La La Hf Hf O O O O La La Hf Hf O O O O O O O O La Hf O O", "substrate_atoms": 90, "positions_from_the_learned_potential_A": [[-2.28, 9.63, 7.27], [-4.55, 7.96, 7.43], [-2.27, 6.47, 7.1], [-4.55, 6.43, 9.49], [-2.27, 11.25, 9.48], [-4.55, 9.66, 9.51], [-2.27, 9.64, 11.79], [-4.54, 8.03, 11.79], [-2.27, 6.43, 11.79], [-4.54, 6.43, 14.06], [-2.27, 11.25, 14.06], [-4.54, 9.64, 14.06], [-2.27, 9.64, 16.33], [-4.54, 8.03, 16.33], [-2.27, 6.43, 16.33], [-4.54, 6.43, 18.61], [-2.27, 11.25, 18.61], [-4.54, 9.64, 18.61], [-2.27, 9.64, 20.88], [-4.54, 8.03, 20.88], [-2.27, 6.43, 20.88], [-4.55, 6.43, 23.19], [-6.81, 4.82, 23.17], [-4.52, 9.64, 23.15], [-2.28, 9.66, 25.52], [-4.53, 8.01, 25.5], [-2.25, 6.47, 25.49], [-4.55, 6.45, 27.72], [-2.29, 11.21, 27.61], [-4.57, 9.72, 27.95], [-6.82, 9.63, 7.27], [-0.0, 1.53, 7.43], [-6.82, 6.47, 7.1], [-4.55, 12.85, 9.49], [2.27, 4.82, 9.48], [-0.0, 3.23, 9.51], [-6.82, 9.64, 11.79], [0.0, 1.61, 11.79], [-6.82, 6.43, 11.79], [0.0, 0.0, 14.06], [2.27, 4.82, 14.06], [0.0, 3.21, 14.06], [2.27, 3.21, 16.33], [0.0, 1.61, 16.33], [-6.82, 6.43, 16.33], [0.0, 0.0, 18.61], [2.27, 4.82, 18.61], [0.0, 3.21, 18.61], [2.27, 3.21, 20.88], [0.0, 1.61, 20.88], [-6.82, 6.43, 20.88], [-4.53, 12.84, 23.13], [2.27, 4.83, 23.11], [0.01, 3.21, 23.13], [-6.73, 9.65, 25.38], [-0.02, 1.58, 25.35], [-6.87, 6.46, 25.49], [-0.12, 0.15, 27.92], [2.32, 4.72, 27.57], [0.02, 3.34, 27.36], [-2.28, 3.21, 7.27], [-0.0, 7.96, 7.43], [2.27, 6.47, 7.1], [-0.0, 6.43, 9.49], [-2.27, 4.82, 9.48], [-4.55, 3.23, 9.51], [-2.27, 3.21, 11.79], [-0.0, 8.03, 11.79], [2.27, 6.43, 11.79], [0.0, 6.43, 14.06], [-2.27, 4.82, 14.06], [-4.54, 3.21, 14.06], [-2.27, 3.21, 16.33], [-0.0, 8.03, 16.33], [2.27, 6.43, 16.33], [0.0, 6.43, 18.61], [-2.27, 4.82, 18.61], [0.0, 9.64, 18.61], [-2.27, 3.21, 20.88], [-0.0, 8.03, 20.88], [2.27, 6.43, 20.88], [-0.01, 6.43, 23.16], [-2.28, 4.83, 23.14], [-0.03, 9.64, 23.16], [-2.35, 3.22, 25.38], [0.0, 8.02, 25.52], [2.28, 6.44, 25.34], [0.03, 6.49, 27.95], [-2.33, 4.75, 27.52], [-4.55, 3.29, 27.88], [2.28, 4.4, 48.88], [-0.17, 0.57, 48.9], [0.09, 3.69, 48.65], [2.48, 6.47, 48.55], [-2.52, 2.07, 48.31], [0.26, 6.06, 48.33], [-7.94, 6.55, 46.98], [-5.63, 9.68, 46.86], [-3.21, 3.12, 46.75], [-0.89, 6.5, 46.71], [1.05, 2.65, 46.9], [-3.53, 10.67, 46.76], [-0.46, 8.51, 46.68], [-1.56, 4.47, 46.96], [3.02, 6.03, 46.76], [-5.52, 7.26, 46.88], [-2.34, 2.21, 45.25], [-4.29, 4.48, 45.55], [-2.51, 7.02, 45.54], [0.29, 5.96, 45.25], [-2.16, 9.78, 45.22], [0.14, 3.21, 44.9], [2.4, 6.46, 44.89], [-4.59, 6.58, 45.15], [2.51, 4.42, 44.64], [-4.75, 8.63, 44.65], [-6.54, 6.02, 44.63], [-0.18, 0.63, 44.64], [-1.09, 6.53, 43.15], [-3.36, 3.32, 43.15], [-5.64, 9.74, 43.15], [-7.91, 6.53, 43.14], [-1.06, 8.92, 43.15], [-1.12, 4.14, 43.15], [-7.48, 8.64, 43.14], [-3.79, 10.85, 43.15], [-3.77, 6.01, 43.15], [1.58, 7.05, 43.15], [-4.71, 8.63, 41.63], [2.53, 4.43, 41.63], [-0.18, 0.6, 41.63], [-6.55, 6.03, 41.63], [0.05, 3.31, 41.29], [-2.23, 9.74, 41.29], [-4.5, 6.53, 41.29], [2.32, 6.53, 41.29], [-4.29, 4.43, 40.96], [-2.44, 2.2, 40.96], [0.27, 6.03, 40.96], [-2.45, 7.03, 40.96], [-7.91, 6.53, 39.44], [-5.64, 9.74, 39.44], [-3.36, 3.32, 39.44], [-1.09, 6.53, 39.44], [1.21, 2.49, 39.44], [-3.39, 10.57, 39.44], [-0.66, 8.64, 39.44], [-1.52, 4.42, 39.44], [3.05, 6.01, 39.44], [-5.24, 7.05, 39.44], [-2.44, 2.2, 37.92], [-4.29, 4.43, 37.92], [-2.45, 7.03, 37.92], [0.27, 6.03, 37.92], [-2.23, 9.74, 37.58], [0.05, 3.31, 37.58], [2.32, 6.53, 37.58], [-4.5, 6.53, 37.59], [2.52, 4.43, 37.25], [-4.71, 8.63, 37.25], [-6.55, 6.03, 37.25], [-0.18, 0.6, 37.25], [-1.07, 6.56, 35.85], [-3.4, 3.44, 35.85], [-5.59, 9.74, 35.78], [-7.89, 6.48, 35.76], [-1.05, 8.94, 35.69], [-1.13, 4.18, 35.73], [-7.48, 8.62, 35.72], [-3.84, 10.88, 35.78], [-3.8, 6.07, 35.66], [1.59, 6.97, 35.71], [-4.72, 8.68, 34.19], [2.51, 4.41, 34.28], [-0.18, 0.56, 34.14], [-6.56, 6.05, 34.23], [0.21, 3.22, 34.03], [-2.21, 9.73, 33.69], [-4.59, 6.63, 33.75], [2.39, 6.43, 33.95], [-4.39, 4.52, 33.44], [-2.37, 2.23, 33.63], [0.26, 5.98, 33.57], [-2.56, 7.1, 33.27], [-7.83, 6.55, 31.99], [-5.58, 9.66, 32.03], [-3.34, 3.26, 32.3], [-0.95, 6.55, 32.15], [1.13, 2.69, 31.99], [-3.54, 10.71, 32.16], [-0.49, 8.56, 32.17], [-1.76, 4.63, 31.93], [2.79, 5.77, 31.99], [-5.54, 7.25, 32.0], [-2.48, 2.33, 30.69], [0.19, 6.18, 30.39], [-0.4, 3.4, 30.38], [2.25, 6.83, 30.41], [2.21, 6.46, 28.49], [-0.25, 0.81, 30.08]], "relaxed_positions_A": [[-2.28, 9.63, 7.27], [-4.55, 7.96, 7.43], [-2.27, 6.47, 7.1], [-4.55, 6.43, 9.49], [-2.27, 11.25, 9.48], [-4.55, 9.66, 9.51], [-2.27, 9.64, 11.79], [-4.54, 8.03, 11.79], [-2.27, 6.43, 11.79], [-4.54, 6.43, 14.06], [-2.27, 11.25, 14.06], [-4.54, 9.64, 14.06], [-2.27, 9.64, 16.33], [-4.54, 8.03, 16.33], [-2.27, 6.43, 16.33], [-4.54, 6.43, 18.61], [-2.27, 11.25, 18.61], [-4.54, 9.64, 18.61], [-2.27, 9.64, 20.88], [-4.54, 8.03, 20.88], [-2.27, 6.43, 20.88], [-4.55, 6.43, 23.19], [-6.81, 4.82, 23.17], [-4.51, 9.64, 23.15], [-2.28, 9.67, 25.53], [-4.52, 7.99, 25.47], [-2.26, 6.46, 25.47], [-4.55, 6.44, 27.7], [-2.3, 11.26, 27.59], [-4.58, 9.7, 27.99], [-6.82, 9.63, 7.27], [-0.0, 1.53, 7.43], [-6.82, 6.47, 7.1], [-4.55, 12.85, 9.49], [2.27, 4.82, 9.48], [-0.0, 3.23, 9.51], [-6.82, 9.64, 11.79], [0.0, 1.61, 11.79], [-6.82, 6.43, 11.79], [0.0, 0.0, 14.06], [2.27, 4.82, 14.06], [0.0, 3.21, 14.06], [2.27, 3.21, 16.33], [0.0, 1.61, 16.33], [-6.82, 6.43, 16.33], [0.0, 0.0, 18.61], [2.27, 4.82, 18.61], [0.0, 3.21, 18.61], [2.27, 3.21, 20.88], [0.0, 1.61, 20.88], [-6.82, 6.43, 20.88], [-4.53, 12.85, 23.12], [2.28, 4.83, 23.12], [0.0, 3.21, 23.14], [-6.7, 9.65, 25.38], [-0.01, 1.59, 25.32], [-6.87, 6.47, 25.48], [-0.12, 0.14, 27.83], [2.28, 4.76, 27.66], [0.04, 3.35, 27.31], [-2.28, 3.21, 7.27], [-0.0, 7.96, 7.43], [2.27, 6.47, 7.1], [-0.0, 6.43, 9.49], [-2.27, 4.82, 9.48], [-4.55, 3.23, 9.51], [-2.27, 3.21, 11.79], [0.0, 8.03, 11.79], [2.27, 6.43, 11.79], [0.0, 6.43, 14.06], [-2.27, 4.82, 14.06], [-4.54, 3.21, 14.06], [-2.27, 3.21, 16.33], [0.0, 8.03, 16.33], [2.27, 6.43, 16.33], [0.0, 6.43, 18.61], [-2.27, 4.82, 18.61], [0.0, 9.64, 18.61], [-2.27, 3.21, 20.88], [0.0, 8.03, 20.88], [2.27, 6.43, 20.88], [-0.01, 6.43, 23.15], [-2.29, 4.82, 23.14], [-0.04, 9.64, 23.16], [-2.36, 3.21, 25.39], [-0.01, 7.99, 25.45], [2.28, 6.42, 25.34], [0.0, 6.51, 27.87], [-2.32, 4.8, 27.56], [-4.56, 3.3, 27.93], [2.26, 4.4, 48.87], [-0.2, 0.57, 48.89], [0.07, 3.69, 48.65], [2.45, 6.47, 48.55], [-2.54, 2.07, 48.31], [0.24, 6.06, 48.32], [-7.97, 6.55, 46.98], [-5.65, 9.68, 46.85], [-3.23, 3.12, 46.74], [-0.91, 6.5, 46.71], [1.02, 2.65, 46.89], [-3.56, 10.67, 46.76], [-0.48, 8.51, 46.68], [-1.58, 4.47, 46.96], [2.99, 6.03, 46.76], [-5.54, 7.25, 46.87], [-2.37, 2.21, 45.24], [-4.32, 4.48, 45.54], [-2.53, 7.02, 45.54], [0.27, 5.96, 45.24], [-2.18, 9.78, 45.22], [0.11, 3.21, 44.9], [2.38, 6.46, 44.89], [-4.61, 6.58, 45.15], [2.48, 4.42, 44.63], [-4.77, 8.63, 44.65], [-6.56, 6.02, 44.62], [-0.2, 0.63, 44.64], [-1.12, 6.53, 43.14], [-3.39, 3.32, 43.14], [-5.66, 9.74, 43.14], [-7.93, 6.53, 43.14], [-1.09, 8.92, 43.14], [-1.14, 4.14, 43.14], [-7.5, 8.64, 43.14], [-3.81, 10.85, 43.15], [-3.79, 6.01, 43.14], [1.56, 7.05, 43.14], [-4.73, 8.63, 41.62], [2.5, 4.43, 41.63], [-0.2, 0.6, 41.63], [-6.58, 6.03, 41.62], [0.02, 3.31, 41.29], [-2.25, 9.74, 41.29], [-4.52, 6.53, 41.29], [2.29, 6.53, 41.29], [-4.32, 4.43, 40.95], [-2.46, 2.2, 40.95], [0.24, 6.03, 40.95], [-2.47, 7.03, 40.95], [-7.93, 6.53, 39.44], [-5.66, 9.74, 39.43], [-3.39, 3.32, 39.43], [-1.11, 6.53, 39.43], [1.19, 2.49, 39.43], [-3.41, 10.57, 39.44], [-0.69, 8.64, 39.43], [-1.54, 4.42, 39.44], [3.03, 6.01, 39.44], [-5.26, 7.05, 39.43], [-2.46, 2.2, 37.92], [-4.31, 4.43, 37.92], [-2.47, 7.03, 37.92], [0.24, 6.03, 37.92], [-2.25, 9.74, 37.58], [0.02, 3.31, 37.58], [2.3, 6.53, 37.58], [-4.53, 6.53, 37.58], [2.5, 4.43, 37.25], [-4.73, 8.63, 37.25], [-6.57, 6.03, 37.24], [-0.2, 0.6, 37.25], [-1.12, 6.56, 35.77], [-3.42, 3.44, 35.79], [-5.62, 9.74, 35.76], [-7.91, 6.49, 35.73], [-1.08, 8.94, 35.72], [-1.15, 4.18, 35.76], [-7.52, 8.63, 35.73], [-3.87, 10.88, 35.81], [-3.8, 6.05, 35.69], [1.57, 6.97, 35.72], [-4.72, 8.65, 34.21], [2.5, 4.42, 34.28], [-0.18, 0.57, 34.16], [-6.55, 6.04, 34.26], [0.16, 3.26, 33.97], [-2.18, 9.7, 33.64], [-4.6, 6.61, 33.73], [2.38, 6.43, 33.93], [-4.37, 4.49, 33.47], [-2.4, 2.23, 33.67], [0.26, 5.97, 33.58], [-2.53, 7.07, 33.34], [-7.88, 6.55, 31.96], [-5.58, 9.65, 32.03], [-3.32, 3.23, 32.27], [-0.95, 6.52, 32.13], [1.13, 2.65, 32.0], [-3.54, 10.69, 32.18], [-0.48, 8.53, 32.22], [-1.68, 4.54, 32.05], [2.85, 5.8, 32.01], [-5.54, 7.22, 32.03], [-2.46, 2.26, 30.72], [0.23, 6.14, 30.46], [-0.38, 3.4, 30.3], [2.29, 6.77, 30.35], [2.18, 6.59, 28.42], [-0.21, 0.77, 30.05]], "largest_force_eV_per_A": 0.079}, "notes_on_the_results": {"warnings": ["In the slab of La₂Hf₂O₇, the elements' potentials have shifted from the bulk's by amounts that differ by 0.41 eV, and their mean places its edges.", "La₂Hf₂O₇'s bare levels, and so the dipole, are those of its partly filled plane, and may be far from a real surface's. So may the line-up, where the crystals hardly bond.", "The joined cell has next to no gap in r²SCAN, so the offsets depend on how the states there are filled.", "The joined cell has rearranged, moving an atom of O in La₂Hf₂O₇ by 2.6 Å, and another search could end elsewhere."]}, "run_times": ["structure search with the learned potential PET-MAD and D3 (200 atoms): 390 s on 16 vCPUs (AMD EPYC).", "r²SCAN+rVV10 potentials and edges of a bulk crystal in our DFT code, 2 runs (3 to 22 atoms): 9 to 10 s each on 16 vCPUs (AMD EPYC).", "HSE06 band edges of a bulk crystal in our DFT code (3 atoms): 12 s on 16 vCPUs (AMD EPYC).", "HSE06 band edges of a bulk crystal in our DFT code (22 atoms): 20 s on 60 vCPUs (AMD EPYC).", "r²SCAN+rVV10 relaxation of a slab in our DFT code, 3 runs (90 to 200 atoms): 148 to 1,675 s each on 16 vCPUs (Intel Xeon).", "r²SCAN+rVV10 single point of a slab in our DFT code, 3 runs (90 to 200 atoms): 65 to 605 s each on 16 vCPUs (AMD EPYC, Intel Xeon)."]}